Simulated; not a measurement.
{"formula": "TiVAt6", "space_group": "P-31m", "property": "relaxed structure and formation energy", "method": {"name": "r²SCAN+rVV10", "program": "our DFT code", "known_error": "On crystals of molecules or chains in our tests, it missed measured formation enthalpies by 0.07 eV per atom and volumes by 3% on average."}, "notes": ["DFT took every step of the relaxation. No distortion of lower symmetry was looked for, except any that an order of spins or orbitals brings, so the crystal may be unstable against one.", "The values with spin–orbit coupling rest on a further run, with no atom moved and the spins started along c. All the others leave it out. In our tests on six compounds, our DFT code and VASP differed by 0.01 eV per atom on average in the coupling's effect on the formation energy.", "The hull is built from a list of measured and predicted phases of these elements, in the same method. Most of those were relaxed by a learned potential and then loosely by DFT, which in a few left the potential's cell as it was.", "Our list of phases has no other structure of this formula, so none was compared.", "Nearly all the compounds of At from which the hull is built are copies of like elements' compounds, so a missing competing phase is likelier than usual.", "Spin–orbit coupling, left out unless a result names it, is strong in At. In our r²SCAN tests it raised four astatides' formation energies by 0.2 eV per At atom, lowered KAtF₄'s by as much, and narrowed the astatides' gaps by up to 0.9 eV.", "Astatine has no stable isotope, so this crystal is radioactive.", "Its gap is called direct or indirect in the zone of the magnetic cell, which is twice as large as the crystal's primitive cell and folds its bands.", "Without a U, the gap in r²SCAN+rVV10 of a compound with moments on an open d shell can be several times too narrow.", "With spin–orbit coupling a gap in r²SCAN+rVV10 is usually too narrow, so it needn't be nearer the real one than the gap without.", "r²SCAN+rVV10 can choose the wrong magnetic order, or give one to a crystal that really has none."], "values": {"formation_energy_eV_per_atom": -0.599, "energy_above_hull_meV_per_atom": 0, "band_gap_eV": 0.57, "gap_is_direct": false, "least_direct_gap_eV": 0.67, "density_g_per_cm3": 7.39, "volume_Å3_per_atom": 38.16, "magnetic_order": "antiferromagnetic", "kind_of_order_is_decided_in_this_method": true, "net_moment_μB_per_formula_unit": 0.0, "formation_energy_with_spin_orbit_eV_per_atom": -0.488, "band_gap_with_spin_orbit_eV": 0.0, "dimensions_of_bonding": 1, "is_polar": false, "nearest_neighbours_Å": {"Ti–At": 2.86, "V–At": 2.88}, "neighbours": {"Ti": "6 At at 2.86 Å and 2 V at 3.34 Å [TiAt₆ octahedron]", "V": "6 At at 2.88 Å and 2 Ti at 3.34 Å [VAt₆ octahedron]", "At": "1 Ti at 2.86 Å and 1 V at 2.88 Å (Ti–At–V 71°)"}, "lowest_mixture_of_other_formulas": [{"formula": "TiAt4", "space_group": "C2/c", "share_of_atoms": 0.625, "formation_energy_eV_per_atom": -0.591, "structure_is_by_analogy": true}, {"formula": "VAt2", "space_group": "P-3m1", "share_of_atoms": 0.375, "formation_energy_eV_per_atom": -0.581, "structure_is_by_analogy": true}], "energy_above_that_mixture_meV_per_atom": -11}, "structure": {"cell": {"a": 7.26, "c": 6.689}, "sites": [["Ti", "1a", 0, 0, 0], ["V", "1b", 0, 0, 0.5], ["At", "6k", 0.3213, 0, 0.2473]], "relaxed_in": "r²SCAN+rVV10", "before_relaxation": {"source": "a guess, made by putting other elements into another crystal's structure, with its cell estimated from like compounds, by learned potentials and a fit to DFT's volumes", "space_group": "P-31m", "cell": {"a": 7.594, "c": 6.882}, "sites": [["Ti", "1a", 0, 0, 0], ["V", "1b", 0, 0, 0.5], ["At", "6k", 0.2989, 0, 0.2451]]}}, "notes_on_the_results": {"notes": ["The strongest bonds, judged by their lengths, form chains, and the shortest contact between those is At–At at 4.20 Å.", "The formation energy is relative to ω-Ti (lower in r²SCAN+rVV10 than its usual form), bcc V and solid At₂ (a calculated form, as the solid has never been made).", "The relaxed crystal is itself among the listed phases, one built by analogy with a form of TiVI₆.", "With spin–orbit coupling any gap is at most 0.04 eV."]}, "run_times": {"relaxation_and_ground_state": ["Our DFT code, r²SCAN+rVV10 single point, 5 runs (8 atoms): from 35 s (80 k-points, light settings) to 89 s (80 k-points, spin-polarised, light settings) on 4 vCPUs (Intel Xeon), summing to 5.7 min.", "Our DFT code, r²SCAN+rVV10 single point, 4 runs (spin-polarised): from 18 s (16 atoms, 48 k-points, light settings) to 35 s (8 atoms, 192 k-points) on 16 vCPUs, summing to 1.7 min.", "Our DFT code, r²SCAN+rVV10 relaxation, 4 runs (spin-polarised): from 73 s (16 atoms, 75 k-points, 2 steps) to 6.3 min (8 atoms, 80 k-points, 29 steps) on 16 vCPUs (Intel Xeon), summing to 15 min.", "Our DFT code, r²SCAN+rVV10 single point with band energies, 3 runs (16 atoms, spin-polarised): from 39 s (32 k-points, bands at 7 k-points) to 1.9 min (75 k-points, bands at 37 k-points) on 16 vCPUs (Intel Xeon), summing to 3.6 min.", "Our DFT code, r²SCAN+rVV10+SOC single point with band energies (16 atoms, 32 k-points, bands at 7 k-points): 9.7 min on 16 vCPUs (Intel Xeon).", "Together these used 8.4 vCPU-hours."]}}